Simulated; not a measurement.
{"property": "segregation of a dopant, solute or vacancy to a planar fault", "host": "RuAl", "host_structure": "B2", "fault": "antiphase boundary on (1 1 2), with a shift of 1/2[1 1 -1]", "guest": "Co on a site of Ru", "series": ["Guests on sites of Ru at the antiphase boundary on (1 1 2), with a shift of 1/2[1 1 -1] in B2 RuAl"], "definition": "A segregation energy is that of the cell with the guest at a site, less that with it at the reference, 11.6 Å from the fault's middle. A negative one means that the fault binds the guest. As the clean fault relaxed, its two sides moved 0.5 Å sideways from the ideal structure's.", "method": "r²SCAN, with plane waves and PAW, in a fixed periodic cell of 160 sites, in which the faults lie 24 Å apart and the guest 8.4 Å from its images. The learned potential PET-MAD, which knows no charge, relaxed 15 starts, with the guest or its neighbours pushed off each site. r²SCAN relaxed every atom, from each ideal site, keeping each start's symmetry. The plane waves faded out smoothly about a cutoff of 510 eV, with Gaussian smearing of 0.2 eV, and energies are taken to zero width. It was relaxed on 3×3×1 k-points, and its energy is on 9×7×2. The DFT code's search for lower electronic states ran on each final structure, on the coarser mesh, and included magnetic ones. PBEsol and RPBE repeated the main sites as single points on r²SCAN's structures, at 390 and 390 eV. The structures were scaled by 0.998 for PBEsol and 1.013 for RPBE, which brings the pure host to that functional's own volume. There is no spin–orbit coupling, and no vibration or temperature. Neighbours are listed out to 3.15 Å, or to 1.22 times the nearest one's distance if that is more.", "known_errors": "These segregation energies haven't been checked against measurements. Wider or longer cells, or denser k-meshes, moved the energies of ten substitutional solutes in nonmagnetic elemental metals by 0.005 eV (5%) on average, and at most by 0.02. Larger cells weren't tried in compounds. A search with three times the starts and no symmetry changed one of 13 cases drawn at random, none of them an interstitial, by over 0.01 eV. That was Ni in TiN, by 0.06, which can leave its site in several directions. A metal's expansion is an estimate, corrected by the finer mesh's stress and a guessed stiffness, and can differ by 0.05 Å from its relaxed structure's.", "doubts": ["Some of these results are doubtful; see the notes after them."], "segregation_energy_on_the_site_nearest_the_fault's_middle_eV": {"r2SCAN": -0.173, "PBEsol": 0.041, "RPBE": 0.021}, "agreement": "The methods disagree on the sign. They span 0.214, or 273% of their mean size.", "sites": [{"height_ang": -0.59, "segregation_energy_eV": {"r2SCAN": -0.173, "PBEsol": 0.041, "RPBE": 0.021}, "r2SCAN": {"without_the_guest": {"neighbours_ang": "2 Ru at 2.499, 1 Al at 2.580, 1 Al at 2.591, 1 Al at 2.643, 2 Al at 2.650, 1 Ru at 2.697, 2 Ru at 2.894, 1 Al at 2.903, 1 Ru at 2.975", "bader_charge_e": -1.26}, "neighbours_ang": "2 Ru at 2.478, 1 Al at 2.530, 1 Al at 2.583, 2 Al at 2.612, 1 Al at 2.628, 1 Ru at 2.642, 1 Al at 2.908, 2 Ru at 2.912, 1 Ru at 2.988", "move_off_the_site_ang": 0.02, "bader_charge_e": -0.51, "moment_muB": 1.64, "segregation_on_the_coarser_mesh_eV": -0.172}}, {"height_ang": -1.69, "segregation_energy_eV": {"r2SCAN": 0.261, "PBEsol": 0.258, "RPBE": 0.252}, "r2SCAN": {"without_the_guest": {"neighbours_ang": "2 Al at 2.511, 1 Al at 2.589, 1 Al at 2.594, 2 Al at 2.648, 1 Ru at 2.697, 1 Al at 2.722, 1 Al at 2.814, 2 Ru at 2.894, 1 Ru at 3.060, 2 Ru at 3.076", "bader_charge_e": -2.3}, "neighbours_ang": "2 Al at 2.485, 1 Al at 2.562, 1 Al at 2.594, 2 Al at 2.623, 1 Ru at 2.644, 1 Al at 2.683, 2 Ru at 2.881, 1 Al at 2.918, 1 Ru at 3.003, 2 Ru at 3.041", "move_off_the_site_ang": 0.05, "bader_charge_e": -1.15, "moment_muB": 0.87, "segregation_on_the_coarser_mesh_eV": 0.259}}, {"height_ang": -3.02, "segregation_energy_eV": {"r2SCAN": 0.096}, "r2SCAN": {"without_the_guest": {"neighbours_ang": "1 Al at 2.486, 2 Al at 2.516, 1 Al at 2.580, 3 Al at 2.590, 1 Al at 2.602, 1 Ru at 2.975, 2 Ru at 2.997, 1 Ru at 3.002, 2 Ru at 3.076", "bader_charge_e": -2.39}, "neighbours_ang": "1 Al at 2.446, 2 Al at 2.490, 1 Al at 2.561, 2 Al at 2.572, 2 Al at 2.578, 1 Ru at 2.950, 3 Ru at 2.964, 2 Ru at 3.053", "move_off_the_site_ang": 0.01, "bader_charge_e": -1.38, "moment_muB": 0.37, "segregation_on_the_coarser_mesh_eV": 0.09}}, {"height_ang": -10.35, "segregation_energy_eV": {"r2SCAN": 0.002}, "r2SCAN": {"without_the_guest": {"neighbours_ang": "8 Al at 2.583, 6 Ru at 2.983", "bader_charge_e": -2.12}, "neighbours_ang": "2 Al at 2.555, 6 Al at 2.561, 6 Ru at 2.961", "move_off_the_site_ang": 0.0, "bader_charge_e": -1.19, "moment_muB": 0.53, "segregation_on_the_coarser_mesh_eV": 0.002}}, {"height_ang": -11.57, "role": "the reference", "stands_at_eV": 0.0, "r2SCAN": {"without_the_guest": {"neighbours_ang": "8 Al at 2.583, 6 Ru at 2.983", "bader_charge_e": -2.12}, "neighbours_ang": "6 Al at 2.558, 2 Al at 2.562, 4 Ru at 2.960, 2 Ru at 2.964", "move_off_the_site_ang": 0.0, "bader_charge_e": -1.2, "moment_muB": 0.52}}], "relaxation_volume_at_the_reference_from_the_cell's_pressure_r2SCAN_ang3": -3.0, "clean_fault_r2SCAN": {"energy_mJ_per_m2": 942, "expansion_along_the_normal_ang": 0.1, "volume_for_each_site_ang3": 13.33}, "perfect_crystal_r2SCAN": {"space_group": "Pm-3m (221)", "unstrained_cell_to_which_the_indices_refer": {"a_ang": 2.983, "b_ang": 2.983, "c_ang": 2.983, "alpha": 90.0, "beta": 90.0, "gamma": 90.0}, "bulk_modulus_at_fixed_shape_and_sites_GPa": 220}, "structures_r2SCAN": {"about": "The atoms are those nearest the guest, in Å from it, with z along the fault's normal.", "cell_ang": [[8.438, 0.0, 0.0], [0.0, 10.334, 0.0], [0.0, -1.344, 24.459]], "at_a_height_of_-0.59_ang": ["Co 0.000 0.000 0.000", "Ru 2.098 0.421 1.251", "Ru -2.098 0.421 1.251", "Al 0.000 2.528 -0.097", "Al 0.000 -2.581 -0.108", "Al 2.073 -0.919 -1.296", "Al -2.073 -0.919 -1.296", "Al 0.000 0.871 -2.480", "Ru 0.000 -1.234 2.336", "Al 0.000 1.338 2.582", "Ru 2.123 1.656 -1.109", "Ru -2.123 1.656 -1.109", "Ru 0.000 -1.718 -2.444", "Al 2.110 -2.168 1.369", "Al -2.110 -2.168 1.369", "Al 2.105 2.997 1.381", "Al -2.105 2.997 1.381", "Ru 0.000 3.448 -2.424", "Ru 4.219 0.005 -0.033", "Ru 2.107 -3.501 -1.106", "Ru -2.107 -3.501 -1.106", "Ru 2.105 0.022 -3.679", "Ru -2.105 0.022 -3.679", "Al 2.108 -0.463 3.756", "Al -2.108 -0.463 3.756", "Ru 0.000 3.920 2.382", "Al 0.000 -3.824 2.570", "Ru 2.111 2.126 3.710", "Ru -2.111 2.126 3.710"], "at_the_reference": ["Co 0.000 0.000 0.000", "Al 0.000 -0.854 2.409", "Al 0.000 0.855 -2.409", "Al -2.092 0.852 1.201", "Al 2.092 0.852 1.201", "Al -2.092 -0.849 -1.204", "Al 2.092 -0.849 -1.204", "Al 0.000 2.562 -0.001", "Al 0.000 -2.563 -0.001", "Ru 0.000 1.710 2.414", "Ru 0.000 -1.709 -2.415", "Ru -2.094 -1.711 1.208", "Ru 2.094 -1.711 1.208", "Ru -2.094 1.714 -1.209", "Ru 2.094 1.714 -1.209", "Ru -2.107 0.001 3.640", "Ru 2.107 0.001 3.640", "Ru -2.108 0.003 -3.644", "Ru 2.108 0.003 -3.644", "Ru -2.107 -3.437 -1.216", "Ru 2.107 -3.437 -1.216", "Ru 0.000 -3.441 2.429", "Ru -2.108 3.440 1.213", "Ru 2.108 3.440 1.213", "Ru 0.000 3.442 -2.430", "Ru 4.219 -0.001 0.001"]}, "notes_on_the_results": {"doubts": ["The guest's moment differs by over 1 μB between sites, so their energies are of unlike magnetic states.", "In PBEsol the largest moments at the main sites are 0, 0.29 and 0 μB, unlike r²SCAN's, so its energies are of another magnetic state.", "In RPBE the largest moments at the main sites are 0, 1.02 and 0 μB, unlike r²SCAN's, so its energies are of another magnetic state.", "r²SCAN gave the host's atoms moments of up to 0.21 μB, though it isn't a magnet. It tends to overstate metals' magnetism."]}, "run_times": ["r²SCAN relaxation of the perfect crystal, in the DFT code (2 atoms): 15 s on 8 vCPUs (AMD EPYC).", "a search of a boundary's structures on the learned potential PET-MAD (40 atoms): 31 s on 16 vCPUs (Intel Xeon).", "r²SCAN relaxation of a fault, with single points of it and of the perfect crystal, in the DFT code (40 atoms): 887 s on 16 vCPUs (AMD EPYC).", "a search of a guest's sites and forms on the learned potential PET-MAD (160 atoms): 37 s on 16 vCPUs (Intel Xeon).", "r²SCAN runs of the wide cell without a guest, in the DFT code, 2 runs (160 atoms): 278 to 359 s each on 16 vCPUs (AMD EPYC, AMD EPYC 9755).", "r²SCAN relaxation and single point of a guest at one site, in the DFT code (160 atoms): 1,394 s on 32 vCPUs (AMD EPYC).", "r²SCAN relaxation and single point of a guest at one site, in the DFT code, 4 runs (160 atoms): 64 to 94 s each on one H100.", "PBEsol search for the perfect crystal's volume, in the DFT code (2 atoms): 6 s on 8 vCPUs (AMD EPYC).", "PBEsol single points on r²SCAN's structures, in the DFT code, 3 runs (160 atoms): 29 to 51 s each on one H100.", "RPBE search for the perfect crystal's volume, in the DFT code (2 atoms): 9 s on 8 vCPUs (AMD EPYC).", "RPBE single points on r²SCAN's structures, in the DFT code, 3 runs (160 atoms): 34 to 39 s each on one H100."]}